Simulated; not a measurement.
{"series": "On YF₃(010), one Y atom takes one py after another", "what_changes": "their number", "about": "These values are gathered from the members' own records, and the series may have further members that aren't given here. A pair of members is compared in the methods that have both. The methods disagree on it if two put it in opposite orders, each by more than any stated margin, and it's otherwise too close to tell if one is within that margin. Signs are counted likewise. A percentage is null where the mean size is within the margin. Agreement between methods doesn't show that they're right.", "quantities": [{"quantity": "the energy of the whole removal from this site, in eV", "methods_and_checks": ["A model of a step in thermal atomic layer etching. Materials and reagents are varied systematically, so this pair needn't be a known or workable etch. Each value is the energy of its equation's right side less the left, so a large positive one is a very unfavourable step. What isn't in square brackets is a gas. Each gas is the one written molecule, though some would condense or form dimers, as those of Al and Ga do strongly. Plane-wave PAW DFT, with no zero-point terms. Learned potentials proposed the structures, r²SCAN+rVV10 converged them, and any other method is a single point on those. RPBE has no dispersion term, so can put a state that dispersion binds, as it does a large adsorbed molecule, far too high. This sort of step hasn't been checked against measurements on surfaces. With two or more ligands on the atom, one search alone can miss a far lower form. "], "members": [{"member": "1", "note": "[surface] + pyridine → [vacancy] + YF₃(py).", "r²SCAN+rVV10": 5.09, "HSE06-D3(BJ)": 4.51, "rev-vdW-DF2": 4.17, "RPBE": 2.34, "ωB97M-V": 5.2}, {"member": "2", "note": "[surface] + 2 pyridine → [vacancy] + YF₃(py)₂.", "r²SCAN+rVV10": 3.97, "HSE06-D3(BJ)": 3.46, "rev-vdW-DF2": 3.17, "RPBE": 1.67, "ωB97M-V": 4.09}], "agreement": {"margin": 0.03, "all methods but RPBE": {"on_each_member's_sign": {"agree": 2, "disagree": 0}, "on_each_pair's_order": {"agree": 1, "disagree": 0}}, "all methods": {"on_each_member's_sign": {"agree": 2, "disagree": 0}, "on_each_pair's_order": {"agree": 1, "disagree": 0}}, "HSE06-D3(BJ) against r²SCAN+rVV10": {"on_each_member's_sign": {"agree": 2, "disagree": 0}, "on_each_pair's_order": {"agree": 1, "disagree": 0}, "mean_difference": -0.545, "mean_absolute_difference_as_percent_of_the_mean_size": 12.0, "mean_absolute_difference_in_changes_between_members_as_percent_of_their_mean_size": 6.2}, "rev-vdW-DF2 against r²SCAN+rVV10": {"on_each_member's_sign": {"agree": 2, "disagree": 0}, "on_each_pair's_order": {"agree": 1, "disagree": 0}, "mean_difference": -0.86, "mean_absolute_difference_as_percent_of_the_mean_size": 19.0, "mean_absolute_difference_in_changes_between_members_as_percent_of_their_mean_size": 10.7}, "ωB97M-V against r²SCAN+rVV10": {"on_each_member's_sign": {"agree": 2, "disagree": 0}, "on_each_pair's_order": {"agree": 1, "disagree": 0}, "mean_difference": 0.115, "mean_absolute_difference_as_percent_of_the_mean_size": 2.5, "mean_absolute_difference_in_changes_between_members_as_percent_of_their_mean_size": 0.9}, "RPBE against r²SCAN+rVV10": {"on_each_member's_sign": {"agree": 2, "disagree": 0}, "on_each_pair's_order": {"agree": 1, "disagree": 0}, "mean_difference": -2.53, "mean_absolute_difference_as_percent_of_the_mean_size": 55.7, "mean_absolute_difference_in_changes_between_members_as_percent_of_their_mean_size": 40.2}}}, {"quantity": "the energy of the whole removal from the bulk crystal, in eV", "methods_and_checks": ["A model of a step in thermal atomic layer etching. Materials and reagents are varied systematically, so this pair needn't be a known or workable etch. Each value is the energy of its equation's right side less the left, so a large positive one is a very unfavourable step. What isn't in square brackets is a gas. Each gas is the one written molecule, though some would condense or form dimers, as those of Al and Ga do strongly. Plane-wave PAW DFT, with no zero-point terms. Learned potentials proposed the structures, r²SCAN+rVV10 converged them, and any other method is a single point on those. RPBE has no dispersion term, so can put a state that dispersion binds, as it does a large adsorbed molecule, far too high. This sort of step hasn't been checked against measurements on surfaces. With two or more ligands on the atom, one search alone can miss a far lower form. "], "members": [{"member": "1", "note": "[Y's share of the crystal] + pyridine → YF₃(py).", "r²SCAN+rVV10": 3.34, "HSE06-D3(BJ)": 3.04, "rev-vdW-DF2": 2.69, "RPBE": 1.45, "ωB97M-V": 3.36}, {"member": "2", "note": "[Y's share of the crystal] + 2 pyridine → YF₃(py)₂.", "r²SCAN+rVV10": 2.22, "HSE06-D3(BJ)": 1.98, "rev-vdW-DF2": 1.69, "RPBE": 0.78, "ωB97M-V": 2.25}], "agreement": {"margin": 0.03, "all methods but RPBE": {"on_each_member's_sign": {"agree": 2, "disagree": 0}, "on_each_pair's_order": {"agree": 1, "disagree": 0}}, "all methods": {"on_each_member's_sign": {"agree": 2, "disagree": 0}, "on_each_pair's_order": {"agree": 1, "disagree": 0}}, "HSE06-D3(BJ) against r²SCAN+rVV10": {"on_each_member's_sign": {"agree": 2, "disagree": 0}, "on_each_pair's_order": {"agree": 1, "disagree": 0}, "mean_difference": -0.27, "mean_absolute_difference_as_percent_of_the_mean_size": 9.7, "mean_absolute_difference_in_changes_between_members_as_percent_of_their_mean_size": 5.4}, "rev-vdW-DF2 against r²SCAN+rVV10": {"on_each_member's_sign": {"agree": 2, "disagree": 0}, "on_each_pair's_order": {"agree": 1, "disagree": 0}, "mean_difference": -0.59, "mean_absolute_difference_as_percent_of_the_mean_size": 21.2, "mean_absolute_difference_in_changes_between_members_as_percent_of_their_mean_size": 10.7}, "ωB97M-V against r²SCAN+rVV10": {"on_each_member's_sign": {"agree": 2, "disagree": 0}, "on_each_pair's_order": {"agree": 1, "disagree": 0}, "mean_difference": 0.025, "mean_absolute_difference_as_percent_of_the_mean_size": 0.9, "mean_absolute_difference_in_changes_between_members_as_percent_of_their_mean_size": 0.9}, "RPBE against r²SCAN+rVV10": {"on_each_member's_sign": {"agree": 2, "disagree": 0}, "on_each_pair's_order": {"agree": 1, "disagree": 0}, "mean_difference": -1.67, "mean_absolute_difference_as_percent_of_the_mean_size": 59.9, "mean_absolute_difference_in_changes_between_members_as_percent_of_their_mean_size": 40.2}}}]}